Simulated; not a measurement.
{"formula": "RbRa4F10", "space_group": "I4/mmm", "property": "Bader charges", "method": {"name": "r²SCAN, with Bader's analysis of the density", "program": "our DFT code", "known_error": "In our tests on over 100 crystals, our DFT code's and VASP's mean charges of an element differed by 0.01 e in the median, and by about 0.3 e at most, in perchlorates, where our DFT code's match a calculation with all the electrons."}, "notes": ["Sites are numbered by element in the order of the structure's list, and are given only where an element's atoms differ by 0.05 e or more.", "A Bader charge is not an oxidation state: in a salt it's usually smaller, and in an alloy it also counts how the atoms share the space.", "Our own script averages the atoms' charges, and gives any maximum of the density on a bond between two like atoms of a non-metal or metalloid to those atoms.", "Electrons between the atoms, as in an electride, count as an atom's unless the density has a maximum there.", "The values leave out spin–orbit coupling.", "The remaining notes are on the crystal's structure and ground state.", "Nearly all the compounds of Ra from which the hull is built are copies of like elements' compounds, so a missing competing phase is likelier than usual.", "r²SCAN can give a metal moments that are too large, or that the real one lacks, and can choose the wrong order."], "caution": "The crystal's structure or ground state is in some doubt; see the notes after the results.", "values": {"mean_charges_e": {"Rb": 0.91, "Ra": 1.77, "F": -0.8}, "charges_of_unlike_sites_e": {"F1": -0.87, "F2": -0.72, "F3": -0.84}, "mean_basin_volumes_Å3": {"Rb": 25.5, "Ra": 28.1, "F": 17.3}}, "structure": {"cell": {"a": 4.528, "c": 32.074}, "sites": [["Rb", "2a", 0, 0, 0], ["Ra", "4e", 0, 0, 0.2002], ["Ra", "4e", 0, 0, 0.4006], ["F", "4d", 0, 0.5, 0.25], ["F", "8g", 0, 0.5, 0.0553], ["F", "8g", 0, 0.5, 0.1508]], "relaxed_in": "r²SCAN", "starting_structure": "a guess, made by putting other elements into another crystal's structure, with its cell estimated from like compounds, by learned potentials and a fit to DFT's volumes"}, "ground_state": {"method": "r²SCAN", "program": "our DFT code", "energy_above_hull_meV_per_atom": 58, "magnetic_order": "ferromagnetic", "kind_of_order_is_decided_in_this_method": false}, "notes_on_the_results": {"notes": ["The basins leave out 5% of the cell, where the density is under 0.001 electrons per bohr³.", "The remaining notes are on the crystal's structure and ground state.", "The magnetic order is undecided, since the lowest states are too close to rank with confidence.", "The ground state's Fermi level lies less than 0.1 eV below a gap of about 6.6 eV, with 1 hole between them for every 15 atoms. The crystal's carriers and moments are those of holes in its anions' p bands. A functional without exact exchange spreads such holes too far, and so can a hybrid on the same symmetric structure. A real crystal would probably trap them, on single anions or in bonds between two, and not be a magnetic metal.", "Spin–orbit coupling takes the ground state's density of states at the Fermi level from 0.96 to 0.65 per eV per atom. So large a change may come from a sharp peak, and is then unreliable."]}, "run_times": {"this_property": ["Our DFT code, r²SCAN single point with Bader charges (15 atoms, 256 k-points, spin-polarised): 86 s on 16 vCPUs (Intel Xeon)."]}}